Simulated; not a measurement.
{"material": "I4/mcm W₅Si₃(100) on P4/nmm BaHI(001)", "family": "metals on semiconductors and insulators", "design": {"substrate": "BaHI", "film": "W5Si3", "fit": 1}, "method": "One abrupt interface between two stoichiometric slabs in vacuum, at 0 K, with the film strained to the substrate. Indices are on the axes of each space group's standard setting. Each crystal was relaxed beforehand in r²SCAN+rVV10 in VASP. The learned potential PET-MAD ranked its faces and endings, and with D3 chose the arrangement, and but for magnetic metals and some other magnets set the film's thinning and inner displacements and each slab's far face, which DFT holds as they are. r²SCAN+rVV10 in our DFT code (PAW, 480 eV, dipole correction) relaxed up to 6 Å on each side of the interface, and the same atoms of each slab alone, for up to three pairs of endings. The values are those of the pair with the highest work of separation less the cost of its two cuts, which is the potential's less what the bare slabs gain in DFT. Band edges are those of the unstrained bulk crystals in HSE06, plus any spin–orbit shift from r²SCAN in VASP, lined up by the atoms' potentials in each slab's middle, and followed to the interface along any field there.", "check_against_measurements": {"summary": "The barriers were compared with published measurements on 249 pairs, whatever face was measured and with a pair's two barriers related by its measured gap, and were 0.45 eV off for electrons and 0.53 for holes (root mean square), with the largest misses on wide gaps. Their differences between two substrates under one metal beat predicting none, though for electrons only narrowly without the gaps of over 5 eV, but those between two metals on one substrate didn't: they were 0.44 eV off against 0.38, though 70% of those measured at 0.2 eV or more had the right sign. The works were compared with those of 62 pairs, mostly from liquid drops on ceramics or glass and then raised by 28% (the median by which the solid metals' calculated surface energies exceed their liquids' measured surface tensions), and were 0.76 J/m² too high on average, most of all on nitrides, SiC and diamond, and their differences were worse than predicting none (1.04 against 0.54 J/m²). The dipole is unchecked. Where two metals' barriers were calculated to differ by 0.65 eV or more, the measured difference was typically a third of that, so a ranking of metals is the calculation's, and may not hold in real contacts. The 25 electron barriers that were calculated at 0.6 eV or less, with 1.5 eV or more for holes, were 0.5 eV too low on average. About a fifth of the library was added after this comparison: most of its magnets, ordered alloys and semimetals, every crystal of over 24 atoms, and those with Pr, Nd or a noble gas. Eleven electron barriers with those metals, seven of them Cr's, were then 0.77 eV off, or 0.43 without Cr on BN, which was 2.2 eV too low. Three more were stopped unfinished.", "properties": {"electron barrier": {"bar": "missed, with an error in a change of substrate of 0.63 eV, against a bar of 0.40 and 1.31 for predicting no change", "least_change_taken_as_resolved": "0.65 eV"}, "hole barrier": {"bar": "missed, with an error in a change of substrate of 0.80 eV, against a bar of 0.40 and 1.71 for predicting no change", "least_change_taken_as_resolved": "0.8 eV"}}, "failed": {"a barrier's change between two metals on one substrate": "an error of 0.44 eV, against a bar of 0.40 and 0.38 for predicting no change", "work of separation": "an error in a change of 1.04 J/m², against a bar of 0.45 and 0.54 for predicting no change"}}, "known_limit": "Against measurements of liquid metals on crystals with a gap, this method's works of separation did worse than predicting no change. They are those of ideal, clean faces, and can be many times the measured ones, above all on diamond, SiC and nitrides.", "warnings": ["Nothing tests how far the two crystals would react in time, or whether this interface could be grown. Other faces, endings or oxygen contents can give very different values."], "substrate": {"formula": "BaHI", "space_group": "P4/nmm", "lattice_lengths_A": [4.715, 4.715, 7.7], "face": "(001)", "cells_in_the_ending": 1, "outer_planes_before_relaxing": "I, Ba at 1.3 Å, H₂ at 2.6 Å", "on_the_relaxed_bare_face": "each element's outermost atom lies at a depth of 0.0 Å for I, 1.4 Å for Ba and 2.7 Å for H", "hse06_gap_eV": 3.49, "r2scan_rvv10_gap_without_spin_orbit_coupling_eV": 3.06, "spin_orbit_coupling_included": true, "bare_ionisation_energy_eV": 6.22, "bare_electron_affinity_eV": 2.72}, "film": {"formula": "W5Si3", "space_group": "I4/mcm", "lattice_lengths_A": [9.595, 9.595, 4.925], "face": "(100)", "cells_in_the_ending": 1, "outer_planes_before_relaxing": "W₂, Si₂ at 1.0 Å, W₂ at 1.9 Å, W₂Si₂ at 2.7 Å", "on_the_relaxed_bare_face": "each element's outermost atom lies at a depth of 0.0 Å for W and 0.5 Å for Si", "note": "The lattice lengths are the unstrained crystal's, and the bare levels the strained film's.", "bare_work_function_eV": 4.5}, "fit": "1 cell of W₅Si₃(100) on 2 of BaHI(001), with [001] along [100], in 44.5 Å² and 84 atoms; the film is strained by −1.7% and −4.3% in the plane and +2.4% along its normal", "values": {"electron_barrier_eV": 1.43, "hole_barrier_eV": 2.07, "work_of_separation_J_per_m2": 0.72, "shortest_distance_across_A": 2.83, "interface_dipole_eV": 0.35}, "standard_errors": {}, "definitions": {"electron_barrier_eV": "The substrate's conduction edge less the Fermi level.", "hole_barrier_eV": "The Fermi level less the substrate's valence edge.", "work_of_separation_J_per_m2": "The energy to part the interface into two relaxed slabs, with the film still strained.", "shortest_distance_across_A": "The shortest distance between an atom of the substrate and one of the film.", "interface_dipole_eV": "How far joining raises the film's levels against the substrate's, from where a common vacuum level puts them."}, "search": ["the learned potential PET-MAD, with D3's dispersion, relaxed 32 placings, and has a work of separation of 0.61 J/m² for this one", "BaHI ends, before relaxing and in one cell of its face, in I, Ba at 1.3 Å, H₂ at 2.6 Å", "W₅Si₃ ends, before relaxing and in one cell of its face, in W₂, Si₂ at 1.0 Å, W₂ at 1.9 Å, W₂Si₂ at 2.7 Å"], "other_endings": [], "bonding": "shortest distance across 2.83 Å (W–I, the film's atom first); contacts within 1.17 times their covalent radii and 0.7 Å of both atoms' shortest: W–I 4.5 per nm² at 2.83 Å", "structure": {"cell_A": [[4.715, 0.0, 0.0], [0.0, 9.429, 0.0], [0.0, 0.0, 51.2]], "symbols": "I Ba H H Ba I I Ba H H Ba I I Ba H H Ba I I Ba H H Ba I I Ba H H Ba I I Ba H H Ba I W W Si Si W W W W Si Si W W Si Si W W W W Si Si W W W W Si Si W W Si Si W W W W Si Si W W W W Si Si W W Si Si W W", "substrate_atoms": 36, "positions_from_the_learned_potential_A": [[2.36, 0.0, 6.88], [4.71, 2.36, 8.29], [0.0, 9.43, 9.59], [2.35, 2.35, 9.59], [2.35, 0.0, 10.91], [0.0, 2.36, 12.18], [2.36, 0.0, 14.62], [0.0, 2.36, 15.92], [0.0, 0.0, 17.25], [2.36, 2.36, 17.25], [2.36, 0.0, 18.58], [0.0, 2.36, 19.88], [2.36, 0.0, 22.32], [4.71, 2.35, 23.54], [4.7, 0.01, 24.93], [2.36, 2.34, 24.96], [2.34, 9.37, 26.28], [0.01, 2.36, 27.25], [2.36, 4.71, 6.88], [4.71, 7.07, 8.29], [0.0, 4.71, 9.59], [2.35, 7.07, 9.59], [2.35, 4.72, 10.91], [0.0, 7.07, 12.18], [2.36, 4.71, 14.62], [0.0, 7.07, 15.92], [0.0, 4.71, 17.25], [2.36, 7.07, 17.25], [2.36, 4.71, 18.58], [0.0, 7.07, 19.88], [2.36, 4.71, 22.32], [0.0, 7.08, 23.6], [0.01, 4.69, 24.91], [2.36, 7.07, 24.91], [2.38, 4.76, 26.24], [0.0, 7.05, 27.53], [3.57, 2.96, 44.32], [1.21, 1.7, 44.32], [1.21, 4.14, 43.66], [3.57, 0.52, 43.66], [1.21, 9.23, 42.61], [3.57, 4.87, 42.61], [0.03, 2.33, 41.89], [2.39, 2.33, 41.88], [0.03, 7.05, 42.27], [2.39, 7.05, 42.27], [1.21, 4.98, 41.21], [3.57, 9.12, 41.21], [1.21, 0.72, 40.25], [3.57, 3.95, 40.25], [1.21, 7.7, 39.84], [3.57, 6.4, 39.84], [3.57, 1.62, 39.23], [1.21, 3.05, 39.24], [3.56, 8.65, 38.71], [1.21, 5.45, 38.71], [3.57, 4.45, 37.83], [1.2, 0.22, 37.82], [2.38, 7.05, 37.06], [0.03, 7.05, 37.06], [2.39, 2.34, 37.06], [0.03, 2.34, 37.06], [3.57, 0.22, 36.3], [1.21, 4.45, 36.3], [3.56, 5.45, 35.42], [1.21, 8.64, 35.41], [3.57, 3.05, 34.89], [1.21, 1.62, 34.89], [1.21, 6.39, 34.29], [3.57, 7.7, 34.29], [1.2, 3.95, 33.87], [3.57, 0.71, 33.87], [1.21, 9.12, 32.91], [3.57, 4.98, 32.92], [0.03, 2.33, 32.26], [2.39, 2.33, 32.28], [0.03, 7.05, 31.85], [2.39, 7.05, 31.89], [1.21, 4.88, 31.52], [3.57, 9.23, 31.51], [1.23, 0.56, 30.47], [3.56, 4.13, 30.48], [3.54, 1.7, 29.75], [1.25, 2.99, 29.75]], "relaxed_positions_A": [[2.36, 0.0, 6.88], [4.71, 2.36, 8.29], [0.0, 9.43, 9.59], [2.35, 2.35, 9.59], [2.35, 0.0, 10.91], [0.0, 2.36, 12.18], [2.36, 0.0, 14.62], [0.0, 2.36, 15.92], [0.0, 0.0, 17.25], [2.36, 2.36, 17.25], [2.36, 0.0, 18.58], [0.0, 2.36, 19.88], [2.36, 0.0, 22.32], [4.72, 2.36, 23.59], [4.71, 0.01, 24.95], [2.36, 2.36, 24.99], [2.35, 9.34, 26.31], [0.01, 2.35, 27.3], [2.36, 4.71, 6.88], [4.71, 7.07, 8.29], [0.0, 4.71, 9.59], [2.35, 7.07, 9.59], [2.35, 4.72, 10.91], [0.0, 7.07, 12.18], [2.36, 4.71, 14.62], [0.0, 7.07, 15.92], [0.0, 4.71, 17.25], [2.36, 7.07, 17.25], [2.36, 4.71, 18.58], [0.0, 7.07, 19.88], [2.36, 4.71, 22.32], [0.0, 7.07, 23.63], [0.01, 4.7, 24.95], [2.36, 7.07, 24.93], [2.38, 4.79, 26.31], [0.01, 7.07, 27.6], [3.56, 2.97, 44.36], [1.2, 1.71, 44.36], [1.21, 4.15, 43.69], [3.56, 0.53, 43.69], [1.21, 9.24, 42.64], [3.56, 4.87, 42.64], [0.02, 2.34, 41.92], [2.38, 2.34, 41.91], [0.02, 7.06, 42.31], [2.38, 7.06, 42.3], [1.2, 4.98, 41.24], [3.56, 9.13, 41.24], [1.2, 0.73, 40.28], [3.56, 3.96, 40.29], [1.2, 7.71, 39.87], [3.56, 6.41, 39.87], [3.56, 1.63, 39.26], [1.2, 3.06, 39.27], [3.56, 8.65, 38.74], [1.2, 5.46, 38.74], [3.56, 4.46, 37.86], [1.2, 0.23, 37.85], [2.38, 7.05, 37.09], [0.02, 7.06, 37.09], [2.38, 2.34, 37.09], [0.02, 2.34, 37.09], [3.56, 0.23, 36.33], [1.2, 4.46, 36.33], [3.56, 5.48, 35.44], [1.2, 8.63, 35.44], [3.56, 3.08, 34.89], [1.2, 1.61, 34.89], [1.2, 6.38, 34.32], [3.56, 7.73, 34.32], [1.2, 3.94, 33.86], [3.55, 0.74, 33.86], [1.2, 9.17, 32.92], [3.56, 4.94, 32.92], [0.02, 2.34, 32.18], [2.38, 2.34, 32.22], [0.02, 7.06, 31.95], [2.38, 7.06, 31.92], [1.2, 4.89, 31.5], [3.56, 9.22, 31.5], [1.21, 0.54, 30.41], [3.55, 4.15, 30.41], [3.53, 1.65, 29.77], [1.22, 3.03, 29.77]], "largest_force_eV_per_A": 0.045}, "run_times": ["structure search with the learned potential PET-MAD and D3 (84 atoms): 148 s on 16 vCPUs (AMD EPYC).", "r²SCAN+rVV10 potentials and edges of a bulk crystal in our DFT code (6 atoms): 5 s on 16 vCPUs (Intel Xeon).", "HSE06 band edges of a bulk crystal in our DFT code (6 atoms): 8 s on 16 vCPUs (AMD EPYC).", "r²SCAN+rVV10 relaxation of a slab in our DFT code, 3 runs (36 to 84 atoms): 42 to 384 s each on 16 vCPUs (Intel Xeon).", "r²SCAN+rVV10 single point of a slab in our DFT code, 3 runs (36 to 84 atoms): 70 to 363 s each on 16 vCPUs (Intel Xeon)."]}